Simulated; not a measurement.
{"material": "P6₃/mmc InGaO₃(11-20) on I-4 Cu₂ZnGeTe₄(100)", "family": "junctions of semiconductors and insulators", "design": {"substrate": "Cu2ZnGeTe4", "film": "InGaO3", "fit": 1}, "method": "One abrupt interface between two stoichiometric slabs in vacuum, at 0 K, with the film strained to the substrate. Indices are on the axes of each space group's standard setting. Each crystal was relaxed beforehand in r²SCAN+rVV10 in VASP. The learned potential PET-MAD ranked its faces and endings, and with D3 chose the arrangement, and but for magnetic metals and some other magnets set the film's thinning and inner displacements and each slab's far face, which DFT holds as they are. r²SCAN+rVV10 in our DFT code (PAW, 480 eV, dipole correction) relaxed up to 6 Å on each side of the interface, and the same atoms of each slab alone, for up to three pairs of endings. The values are those of the pair with the highest work of separation less the cost of its two cuts, which is the potential's less what the bare slabs gain in DFT. Band edges are those of the unstrained bulk crystals in HSE06, plus any spin–orbit shift from r²SCAN in VASP, lined up by the atoms' potentials in each slab's middle, and followed to the interface along any field there.", "check_against_measurements": {"summary": "The valence offsets were compared with published measurements on 103 pairs, whatever face was measured, and the conduction offsets on 40, many of them derived from measured gaps. They were 0.91 and 0.93 eV off (root mean square). Half of the valence offsets were within 0.38 eV, but 19 missed by over 1 eV, and the worst by 3.9 eV. Sorted afterwards, those with a face that is said to be made neutral by a partly filled plane, or with a warning of a field, did no better than predicting no change, and those with a gap of over 6 eV were about 1.2 eV off. The work and the dipole are unchecked. About a fifth of the library was added after this comparison: most of its magnets, ordered alloys and semimetals, every crystal of over 24 atoms, and those with Pr, Nd or a noble gas.", "properties": {"valence offset": {"bar": "missed, with a mean error in a change of 0.92 eV, against a bar of 0.35 and 1.76 for predicting no change", "least_change_taken_as_resolved": "0.95 eV"}, "conduction offset": {"bar": "missed, with a mean error in a change of 0.70 eV, against a bar of 0.35 and 1.42 for predicting no change", "least_change_taken_as_resolved": "0.95 eV"}}}, "warnings": ["Spin–orbit coupling may close or invert Cu₂ZnGeTe₄'s gap, which these edges don't allow for, so they may be out by a few tenths of an eV.", "Nothing tests how far the two crystals would react in time, or whether this interface could be grown. Other faces, endings or oxygen contents can give very different values."], "caution": "Some of these results are doubtful; see the notes after them.", "substrate": {"formula": "Cu2ZnGeTe4", "space_group": "I-4", "lattice_lengths_A": [5.994, 5.994, 11.93], "face": "(100)", "cells_in_the_ending": 1, "outer_planes_before_relaxing": "Te₂, Cu₂ZnGe at 1.6 Å, Te₄ at 3.1 Å (the cut goes through a plane of Te₄, and leaves it partly filled, with Te₂)", "on_the_relaxed_bare_face": "each element's outermost atom lies at a depth of 0.0 Å for Te, 1.5 Å for Zn, 1.7 Å for Ge and 1.8 Å for Cu", "hse06_gap_eV": 0.39, "r2scan_rvv10_gap_without_spin_orbit_coupling_eV": 0.04, "spin_orbit_coupling_included": true, "bare_ionisation_energy_eV": 4.71, "bare_electron_affinity_eV": 4.32}, "film": {"formula": "InGaO3", "space_group": "P6_3/mmc", "lattice_lengths_A": [3.322, 3.322, 12.027], "face": "(11-20)", "cells_in_the_ending": 1, "outer_planes_before_relaxing": "In₂Ga₂O₆, In₂Ga₂O₆ at 1.7 Å", "on_the_relaxed_bare_face": "each element's outermost atom lies at a depth of 0.0 Å for O, 0.2 Å for In and 0.3 Å for Ga", "note": "The lattice lengths are the unstrained crystal's, and the bare levels the strained film's.", "hse06_gap_eV": 3.3, "r2scan_rvv10_gap_without_spin_orbit_coupling_eV": 2.19, "spin_orbit_coupling_included": true, "bare_ionisation_energy_eV": 7.22, "bare_electron_affinity_eV": 3.92}, "fit": "1 cell of InGaO₃(11-20) on 1 of Cu₂ZnGeTe₄(100), with [1-100] along [010], in 71.5 Å² and 174 atoms; the film is strained by +4.2% and −0.8% in the plane and −1.3% along its normal", "values": {"valence_offset_eV": -2.75, "conduction_offset_eV": 0.16, "work_of_separation_J_per_m2": 0.63, "shortest_distance_across_A": 1.98, "interface_dipole_eV": -0.24, "alignment": "straddling (type I), with the lower conduction edge in Cu₂ZnGeTe₄ and the higher valence edge in Cu₂ZnGeTe₄"}, "standard_errors": {}, "definitions": {"valence_offset_eV": "The film's valence edge less the substrate's.", "conduction_offset_eV": "The film's conduction edge less the substrate's.", "work_of_separation_J_per_m2": "The energy to part the interface into two relaxed slabs, with the film still strained.", "shortest_distance_across_A": "The shortest distance between an atom of the substrate and one of the film.", "interface_dipole_eV": "How far joining raises the film's levels against the substrate's, from where a common vacuum level puts them."}, "search": ["the learned potential PET-MAD, with D3's dispersion, relaxed 32 placings of 2 pairs of endings, and has a work of separation of 0.63 J/m² for this one", "Cu₂ZnGeTe₄ ends, before relaxing and in one cell of its face, in Te₂, Cu₂ZnGe at 1.6 Å, Te₄ at 3.1 Å (the cut goes through a plane of Te₄, and leaves it partly filled, with Te₂)", "InGaO₃ ends, before relaxing and in one cell of its face, in In₂Ga₂O₆, In₂Ga₂O₆ at 1.7 Å"], "other_endings": ["in the same DFT with Cu₂ZnGeTe₄ ending in another arrangement of the same planes, which ranks 0.05 J/m² behind: valence offset −2.34 eV, conduction offset +0.57 eV, dipole −0.32 eV and work of separation 0.62 J/m², with a bare ionisation energy of 5.20 eV for Cu₂ZnGeTe₄ and O–Cu nearest across (its joined cell's furthest atom, of Cu, moved 1.39 Å; less sure, for a rearranged joined cell and the start of a reaction or of mixing)"], "bonding": "shortest distance across 1.98 Å (O–Te, the film's atom first); contacts within 1.17 times their covalent radii and 0.7 Å of both atoms' shortest: O–Te 1.4 per nm² at 1.98 Å, In–Te 1.4 per nm² at 2.88 Å", "structure": {"cell_A": [[5.994, 0.0, 0.0], [0.0, 11.93, 0.0], [0.0, 0.0, 56.0]], "symbols": "Te Te Cu Cu Zn Ge Te Te Te Te Cu Cu Zn Ge Te Te Te Te Cu Cu Zn Ge Te Te Te Te Cu Cu Zn Ge Te Te Te Te Cu Cu Zn Ge Te Te Te Te Cu Cu Zn Ge Te Te Te Te Cu Cu Zn Ge Te Te Te Te Cu Cu Zn Ge Te Te In In Ga Ga O O O O O O In In Ga Ga O O O O O O In In Ga Ga O O O O O O In In Ga Ga O O O O O O In In Ga Ga O O O O O O In In Ga Ga O O O O O O In In Ga Ga O O O O O O In In Ga Ga O O O O O O In In Ga Ga O O O O O O In In Ga Ga O O O O O O In In Ga Ga O O O O O O", "substrate_atoms": 64, "positions_from_the_learned_potential_A": [[5.0, 1.15, 7.2], [0.99, 11.09, 7.0], [3.01, 5.9, 9.43], [0.44, 9.62, 8.92], [2.9, 0.11, 8.65], [0.54, 3.12, 8.42], [1.39, 7.58, 10.07], [4.64, 4.23, 10.07], [4.41, 10.47, 10.15], [1.52, 1.53, 10.32], [5.96, 11.89, 11.62], [3.03, 3.01, 11.71], [5.92, 5.91, 11.63], [2.98, 8.94, 11.7], [4.5, 1.48, 13.1], [1.43, 10.46, 13.16], [1.56, 4.49, 13.17], [4.49, 7.44, 13.23], [3.0, 5.96, 14.66], [0.0, 8.95, 14.66], [3.0, 0.0, 14.66], [0.0, 2.98, 14.66], [1.5, 7.44, 16.1], [4.43, 4.49, 16.16], [4.56, 10.46, 16.17], [1.49, 1.48, 16.23], [0.0, 0.0, 17.66], [3.0, 2.98, 17.66], [0.0, 5.96, 17.66], [3.0, 8.95, 17.66], [4.5, 1.48, 19.09], [1.43, 10.46, 19.15], [1.56, 4.49, 19.16], [4.49, 7.44, 19.22], [3.0, 5.96, 20.66], [0.0, 8.95, 20.66], [3.0, 0.0, 20.66], [0.0, 2.98, 20.66], [1.5, 7.44, 22.09], [4.43, 4.49, 22.15], [4.56, 10.46, 22.16], [1.49, 1.48, 22.22], [0.0, 0.0, 23.65], [3.0, 2.98, 23.65], [0.0, 5.96, 23.65], [3.0, 8.95, 23.65], [4.5, 1.48, 25.09], [1.43, 10.46, 25.15], [1.56, 4.49, 25.16], [4.49, 7.44, 25.22], [3.03, 5.92, 26.67], [5.94, 8.98, 26.62], [3.05, 0.01, 26.64], [0.01, 2.93, 26.7], [1.52, 7.51, 27.98], [4.45, 4.46, 28.24], [4.49, 10.43, 28.14], [1.48, 1.33, 28.28], [0.74, 10.95, 29.21], [2.68, 3.18, 29.49], [5.76, 6.45, 29.52], [2.49, 9.42, 29.6], [1.07, 4.52, 30.83], [4.1, 7.82, 30.97], [5.58, 3.47, 48.78], [5.55, 9.44, 48.78], [3.93, 0.81, 48.71], [1.22, 6.78, 48.71], [5.75, 1.19, 48.88], [5.39, 7.15, 48.88], [3.61, 2.69, 49.0], [1.22, 4.89, 48.94], [1.53, 8.66, 49.0], [3.93, 10.86, 48.94], [2.57, 3.9, 47.43], [2.57, 9.86, 47.43], [0.68, 0.82, 47.3], [4.46, 6.79, 47.3], [2.62, 0.73, 47.31], [2.52, 6.69, 47.31], [0.76, 2.79, 47.12], [4.54, 4.82, 47.39], [4.39, 8.76, 47.12], [0.6, 10.79, 47.38], [5.59, 3.89, 45.65], [5.55, 9.86, 45.65], [3.59, 0.86, 45.64], [1.56, 6.83, 45.64], [5.56, 0.78, 45.69], [5.58, 6.75, 45.69], [3.62, 2.8, 45.71], [1.57, 4.88, 45.65], [1.52, 8.77, 45.71], [3.57, 10.84, 45.65], [2.57, 3.84, 44.04], [2.57, 9.8, 44.04], [0.55, 0.85, 44.04], [4.6, 6.82, 44.04], [2.51, 0.85, 44.04], [2.63, 6.82, 44.04], [0.59, 2.81, 44.04], [4.56, 4.86, 44.04], [4.56, 8.78, 44.04], [0.59, 10.82, 44.04], [5.57, 3.84, 42.4], [5.57, 9.8, 42.4], [3.54, 0.85, 42.4], [1.6, 6.82, 42.4], [5.51, 0.85, 42.4], [5.63, 6.82, 42.4], [3.58, 2.81, 42.4], [1.56, 4.86, 42.4], [1.56, 8.78, 42.4], [3.58, 10.82, 42.4], [2.57, 3.84, 40.76], [2.57, 9.8, 40.76], [0.55, 0.85, 40.76], [4.6, 6.82, 40.76], [2.51, 0.85, 40.76], [2.63, 6.82, 40.76], [0.59, 2.81, 40.76], [4.56, 4.86, 40.76], [4.56, 8.78, 40.76], [0.59, 10.82, 40.76], [5.57, 3.84, 39.13], [5.57, 9.8, 39.12], [3.54, 0.85, 39.12], [1.6, 6.82, 39.12], [5.51, 0.85, 39.12], [5.63, 6.82, 39.12], [3.58, 2.81, 39.13], [1.56, 4.86, 39.13], [1.56, 8.78, 39.13], [3.58, 10.82, 39.12], [2.57, 3.84, 37.49], [2.57, 9.8, 37.49], [0.55, 0.85, 37.49], [4.6, 6.82, 37.49], [2.51, 0.85, 37.49], [2.63, 6.82, 37.49], [0.59, 2.81, 37.49], [4.56, 4.86, 37.49], [4.56, 8.78, 37.49], [0.59, 10.82, 37.49], [5.58, 3.86, 35.86], [5.57, 9.81, 35.85], [3.57, 0.86, 35.91], [1.59, 6.83, 35.91], [5.54, 0.87, 35.84], [5.62, 6.76, 35.87], [3.6, 2.8, 35.83], [1.57, 4.87, 35.84], [1.54, 8.79, 35.8], [3.61, 10.83, 35.85], [2.57, 3.86, 34.15], [2.58, 9.9, 34.13], [0.59, 0.86, 34.24], [4.63, 6.76, 34.24], [2.51, 0.78, 34.3], [2.7, 6.8, 34.35], [0.69, 2.88, 34.23], [4.52, 4.71, 34.13], [4.53, 8.76, 34.24], [0.55, 10.85, 34.13], [5.31, 3.33, 32.62], [5.53, 9.7, 32.61], [3.69, 0.81, 32.81], [1.59, 7.0, 32.86], [5.53, 1.15, 32.72], [5.8, 6.64, 32.83], [3.32, 2.61, 32.38], [2.16, 5.25, 32.32], [1.52, 8.84, 32.54], [3.71, 10.93, 32.52]], "relaxed_positions_A": [[5.0, 1.15, 7.2], [0.99, 11.09, 7.0], [3.01, 5.9, 9.43], [0.44, 9.62, 8.92], [2.9, 0.11, 8.65], [0.54, 3.12, 8.42], [1.39, 7.58, 10.07], [4.64, 4.23, 10.07], [4.41, 10.47, 10.15], [1.52, 1.53, 10.32], [5.96, 11.89, 11.62], [3.03, 3.01, 11.71], [5.92, 5.91, 11.63], [2.98, 8.94, 11.7], [4.5, 1.48, 13.1], [1.43, 10.46, 13.16], [1.56, 4.49, 13.17], [4.49, 7.44, 13.23], [3.0, 5.96, 14.66], [0.0, 8.95, 14.66], [3.0, 0.0, 14.66], [0.0, 2.98, 14.66], [1.5, 7.44, 16.1], [4.43, 4.49, 16.16], [4.56, 10.46, 16.17], [1.49, 1.48, 16.23], [0.0, 0.0, 17.66], [3.0, 2.98, 17.66], [0.0, 5.96, 17.66], [3.0, 8.95, 17.66], [4.5, 1.48, 19.09], [1.43, 10.46, 19.15], [1.56, 4.49, 19.16], [4.49, 7.44, 19.22], [3.0, 5.96, 20.66], [0.0, 8.95, 20.66], [3.0, 0.0, 20.66], [0.0, 2.98, 20.66], [1.5, 7.44, 22.09], [4.43, 4.49, 22.15], [4.56, 10.46, 22.16], [1.49, 1.48, 22.22], [0.0, 0.0, 23.65], [3.0, 2.98, 23.65], [0.0, 5.96, 23.65], [3.0, 8.95, 23.65], [4.5, 1.48, 25.09], [1.43, 10.46, 25.15], [1.56, 4.49, 25.16], [4.49, 7.44, 25.22], [3.02, 5.93, 26.66], [5.94, 8.99, 26.61], [3.06, 0.01, 26.63], [0.01, 2.93, 26.68], [1.52, 7.53, 27.97], [4.47, 4.49, 28.23], [4.53, 10.46, 28.16], [1.47, 1.33, 28.27], [0.73, 11.01, 29.28], [2.65, 3.24, 29.39], [5.76, 6.5, 29.53], [2.49, 9.46, 29.58], [1.08, 4.53, 30.82], [4.05, 7.83, 30.96], [5.58, 3.46, 48.79], [5.55, 9.43, 48.79], [3.92, 0.8, 48.72], [1.21, 6.77, 48.72], [5.74, 1.18, 48.89], [5.38, 7.14, 48.89], [3.61, 2.68, 49.01], [1.21, 4.88, 48.95], [1.52, 8.64, 49.01], [3.92, 10.84, 48.95], [2.57, 3.89, 47.44], [2.56, 9.85, 47.44], [0.68, 0.81, 47.31], [4.45, 6.78, 47.31], [2.61, 0.72, 47.32], [2.52, 6.68, 47.32], [0.75, 2.78, 47.13], [4.54, 4.81, 47.39], [4.38, 8.74, 47.13], [0.6, 10.78, 47.39], [5.58, 3.88, 45.66], [5.54, 9.85, 45.66], [3.58, 0.85, 45.65], [1.55, 6.81, 45.65], [5.55, 0.77, 45.7], [5.57, 6.73, 45.7], [3.62, 2.79, 45.72], [1.57, 4.87, 45.66], [1.51, 8.76, 45.72], [3.56, 10.83, 45.65], [2.57, 3.82, 44.05], [2.56, 9.79, 44.05], [0.54, 0.84, 44.05], [4.59, 6.8, 44.05], [2.51, 0.84, 44.05], [2.62, 6.8, 44.05], [0.58, 2.8, 44.05], [4.55, 4.85, 44.05], [4.55, 8.76, 44.05], [0.58, 10.81, 44.05], [5.56, 3.82, 42.41], [5.56, 9.79, 42.41], [3.54, 0.84, 42.41], [1.59, 6.8, 42.41], [5.5, 0.84, 42.41], [5.62, 6.8, 42.41], [3.57, 2.8, 42.41], [1.56, 4.85, 42.41], [1.56, 8.76, 42.41], [3.57, 10.81, 42.41], [2.57, 3.82, 40.77], [2.56, 9.79, 40.77], [0.54, 0.84, 40.77], [4.59, 6.8, 40.77], [2.51, 0.84, 40.77], [2.62, 6.8, 40.77], [0.58, 2.8, 40.77], [4.55, 4.85, 40.77], [4.55, 8.76, 40.77], [0.58, 10.81, 40.77], [5.56, 3.82, 39.13], [5.56, 9.79, 39.13], [3.54, 0.84, 39.13], [1.59, 6.8, 39.13], [5.5, 0.84, 39.13], [5.62, 6.8, 39.13], [3.57, 2.8, 39.13], [1.56, 4.85, 39.13], [1.56, 8.76, 39.13], [3.57, 10.81, 39.13], [2.57, 3.82, 37.5], [2.56, 9.79, 37.49], [0.54, 0.84, 37.49], [4.59, 6.8, 37.49], [2.51, 0.84, 37.49], [2.62, 6.8, 37.49], [0.58, 2.8, 37.5], [4.55, 4.85, 37.5], [4.55, 8.76, 37.5], [0.58, 10.81, 37.49], [5.58, 3.85, 35.86], [5.56, 9.79, 35.85], [3.56, 0.84, 35.91], [1.59, 6.82, 35.91], [5.53, 0.86, 35.86], [5.62, 6.75, 35.89], [3.59, 2.78, 35.85], [1.57, 4.86, 35.85], [1.54, 8.78, 35.82], [3.6, 10.82, 35.87], [2.57, 3.85, 34.16], [2.57, 9.9, 34.14], [0.59, 0.85, 34.25], [4.64, 6.75, 34.25], [2.5, 0.75, 34.32], [2.72, 6.77, 34.37], [0.69, 2.86, 34.24], [4.52, 4.7, 34.14], [4.52, 8.75, 34.25], [0.54, 10.84, 34.14], [5.32, 3.32, 32.62], [5.52, 9.67, 32.61], [3.68, 0.79, 32.81], [1.62, 6.99, 32.87], [5.52, 1.13, 32.74], [5.84, 6.63, 32.88], [3.32, 2.6, 32.43], [2.16, 5.23, 32.32], [1.51, 8.82, 32.58], [3.71, 10.91, 32.54]], "largest_force_eV_per_A": 0.032}, "notes_on_the_results": {"known_limit": "Our DFT code often warns that a k-mesh, which is shifted off Γ, lacks the crystal's symmetry. For 107 bulk crystals with that warning, the HSE06 gaps were within 0.1 eV of VASP's. Its effect on the slabs is untested. ", "warnings": ["Cu₂ZnGeTe₄'s bare levels, and so the dipole, are those of its partly filled plane, and may be far from a real surface's. So may the line-up, where the crystals hardly bond.", "The joined cell has rearranged, moving an atom of Cu in Cu₂ZnGeTe₄ by 1.2 Å, and another search could end elsewhere.", "Alone, the slab of Cu₂ZnGeTe₄ has rearranged, moving an atom of Cu by 1.3 Å, much as in the joined cell. Its bare levels are that slab's, and the work is measured against it."]}, "run_times": ["structure search with the learned potential PET-MAD and D3 (174 atoms): 586 s on 16 vCPUs (AMD EPYC).", "r²SCAN+rVV10 potentials and edges of a bulk crystal in our DFT code, 2 runs (8 to 10 atoms): 6 to 10 s each on 16 vCPUs (AMD EPYC).", "HSE06 band edges of a bulk crystal in our DFT code, 2 runs (8 to 10 atoms): 8 to 16 s each on 16 vCPUs (AMD EPYC).", "r²SCAN+rVV10 relaxation of a slab in our DFT code, 5 runs (64 to 174 atoms): 155 to 1,649 s each on 16 vCPUs (Intel Xeon).", "r²SCAN+rVV10 single point of a slab in our DFT code, 5 runs (64 to 174 atoms): 88 to 491 s each on 16 vCPUs (Intel Xeon)."]}